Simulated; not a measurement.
{"material": "I-42d CdSnP₂(110) on F-43m NdPdBi(110)", "family": "junctions of semiconductors and insulators", "design": {"substrate": "NdPdBi", "film": "CdSnP2", "fit": 1}, "method": "One abrupt interface between two stoichiometric slabs in vacuum, at 0 K, with the film strained to the substrate. Indices are on the axes of each space group's standard setting. Each crystal was relaxed beforehand in r²SCAN+rVV10 in VASP. The learned potential PET-MAD ranked its faces and endings, and with D3 chose the arrangement, and but for magnetic metals and some other magnets set the film's thinning and inner displacements and each slab's far face, which DFT holds as they are. r²SCAN+rVV10 in our DFT code (PAW, 480 eV, dipole correction) relaxed up to 6 Å on each side of the interface, and the same atoms of each slab alone, for up to three pairs of endings. The values are those of the pair with the highest work of separation less the cost of its two cuts, which is the potential's less what the bare slabs gain in DFT. Band edges are those of the unstrained bulk crystals in HSE06, plus any spin–orbit shift from r²SCAN in VASP, lined up by the atoms' potentials in each slab's middle, and followed to the interface along any field there.", "check_against_measurements": {"summary": "The valence offsets were compared with published measurements on 103 pairs, whatever face was measured, and the conduction offsets on 40, many of them derived from measured gaps. They were 0.91 and 0.93 eV off (root mean square). Half of the valence offsets were within 0.38 eV, but 19 missed by over 1 eV, and the worst by 3.9 eV. Sorted afterwards, those with a face that is said to be made neutral by a partly filled plane, or with a warning of a field, did no better than predicting no change, and those with a gap of over 6 eV were about 1.2 eV off. The work and the dipole are unchecked. About a fifth of the library was added after this comparison: most of its magnets, ordered alloys and semimetals, every crystal of over 24 atoms, and those with Pr, Nd or a noble gas.", "properties": {"valence offset": {"bar": "missed, with a mean error in a change of 0.92 eV, against a bar of 0.35 and 1.76 for predicting no change", "least_change_taken_as_resolved": "0.95 eV"}, "conduction offset": {"bar": "missed, with a mean error in a change of 0.70 eV, against a bar of 0.35 and 1.42 for predicting no change", "least_change_taken_as_resolved": "0.95 eV"}}}, "known_limit": "Our DFT code often warns that a k-mesh, which is shifted off Γ, lacks the crystal's symmetry. For 107 bulk crystals with that warning, the HSE06 gaps were within 0.1 eV of VASP's. Its effect on the slabs is untested.", "warnings": ["Spin–orbit coupling may close or invert NdPdBi's gap, which these edges don't allow for, so they may be out by a few tenths of an eV.", "The 4f electrons of Nd are held in the core, as for a trivalent atom, by pslibrary's PAW files with an added f projector that was set by agreement with VASP.", "In real NdPdBi, 4f levels can lie inside this gap, which may then be narrower, and neither code has them.", "Nothing tests how far the two crystals would react in time, or whether this interface could be grown. Other faces, endings or oxygen contents can give very different values."], "substrate": {"formula": "NdPdBi", "space_group": "F-43m", "lattice_lengths_A": [6.797, 6.797, 6.797], "face": "(110)", "cells_in_the_ending": 1, "outer_planes_before_relaxing": "NdPdBi, NdPdBi at 2.4 Å", "on_the_relaxed_bare_face": "each element's outermost atom lies at a depth of 0.0 Å for Bi, 0.2 Å for Nd and 0.3 Å for Pd", "hse06_gap_eV": 0.21, "r2scan_rvv10_gap_without_spin_orbit_coupling_eV": 0.22, "spin_orbit_coupling_included": true, "bare_ionisation_energy_eV": 3.48, "bare_electron_affinity_eV": 3.27}, "film": {"formula": "CdSnP2", "space_group": "I-42d", "lattice_lengths_A": [5.911, 5.911, 11.564], "face": "(110)", "cells_in_the_ending": 1, "outer_planes_before_relaxing": "CdSnP₂, CdSnP₂ at 2.1 Å", "on_the_relaxed_bare_face": "each element's outermost atom lies at a depth of 0.0 Å for P, 0.8 Å for Cd and 0.8 Å for Sn", "note": "The lattice lengths are the unstrained crystal's, and the bare levels the strained film's.", "hse06_gap_eV": 1.2, "r2scan_rvv10_gap_without_spin_orbit_coupling_eV": 0.82, "spin_orbit_coupling_included": true, "bare_ionisation_energy_eV": 5.61, "bare_electron_affinity_eV": 4.41}, "fit": "2 cells of CdSnP₂(110) on 3 of NdPdBi(110), with [1-10] along [1-1-2], in 98.0 Å² and 178 atoms; the film is strained by +1.8% and −0.4% in the plane and −0.7% along its normal", "values": {"valence_offset_eV": -1.01, "conduction_offset_eV": -0.02, "work_of_separation_J_per_m2": 1.31, "shortest_distance_across_A": 2.39, "interface_dipole_eV": 1.13, "alignment": "between types I and II, as the two conduction edges are nearly level"}, "standard_errors": {}, "definitions": {"valence_offset_eV": "The film's valence edge less the substrate's.", "conduction_offset_eV": "The film's conduction edge less the substrate's.", "work_of_separation_J_per_m2": "The energy to part the interface into two relaxed slabs, with the film still strained.", "shortest_distance_across_A": "The shortest distance between an atom of the substrate and one of the film.", "interface_dipole_eV": "How far joining raises the film's levels against the substrate's, from where a common vacuum level puts them."}, "search": ["the learned potential PET-MAD, with D3's dispersion, relaxed 32 placings, and has a work of separation of 1.35 J/m² for this one", "NdPdBi ends, before relaxing and in one cell of its face, in NdPdBi, NdPdBi at 2.4 Å", "CdSnP₂ ends, before relaxing and in one cell of its face, in CdSnP₂, CdSnP₂ at 2.1 Å", "the potential has no spin, and was given La in place of Nd"], "other_endings": [], "bonding": "shortest distance across 2.39 Å (P–Pd, the film's atom first); contacts within 1.17 times their covalent radii and 0.7 Å of both atoms' shortest: P–Pd 2.0 per nm² at 2.39–2.46 Å, Sn–Pd 2.0 per nm² at 2.62–2.69 Å, P–Bi 1.0 per nm² at 2.87 Å, P–Nd 4.1 per nm² at 2.92–3.29 Å, Cd–Bi 2.0 per nm² at 3.01–3.25 Å, Sn–Nd 2.0 per nm² at 3.06–3.31 Å, Cd–Nd 1.0 per nm² at 3.53 Å", "structure": {"cell_A": [[4.806, 6.797, 0.0], [-9.612, 6.797, 0.0], [0.0, 0.0, 60.48]], "symbols": "Nd Pd Bi Nd Pd Bi Nd Pd Bi Nd Pd Bi Nd Pd Bi Nd Pd Bi Nd Pd Bi Nd Pd Bi Nd Pd Bi Nd Pd Bi Nd Pd Bi Nd Pd Bi Nd Pd Bi Nd Pd Bi Nd Pd Bi Nd Pd Bi Nd Pd Bi Nd Pd Bi Nd Pd Bi Nd Pd Bi Nd Pd Bi Nd Pd Bi Nd Pd Bi Nd Pd Bi Nd Pd Bi Nd Pd Bi Nd Pd Bi Nd Pd Bi Nd Pd Bi Nd Pd Bi P Cd Sn P P Cd Sn P P Cd Sn P P Cd Sn P P Cd Sn P P Cd Sn P P Cd Sn P P Cd Sn P P Cd Sn P P Cd Sn P P Cd Sn P P Cd Sn P P Cd Sn P P Cd Sn P P Cd Sn P P Cd Sn P P Cd Sn P P Cd Sn P P Cd Sn P P Cd Sn P P Cd Sn P P Cd Sn P", "substrate_atoms": 90, "positions_from_the_learned_potential_A": [[-2.4, 10.21, 7.68], [-4.8, 5.11, 7.87], [-2.4, 6.82, 7.6], [-4.81, 6.79, 10.06], [-2.4, 8.51, 10.09], [-0.0, 10.16, 10.11], [-2.4, 10.19, 12.54], [-4.81, 11.89, 12.54], [-2.4, 6.8, 12.54], [-4.81, 6.8, 14.94], [-2.4, 8.5, 14.94], [-4.81, 10.19, 14.94], [-2.4, 10.19, 17.34], [-4.81, 11.89, 17.34], [-2.4, 6.8, 17.34], [-4.81, 6.8, 19.75], [-2.4, 8.5, 19.75], [-4.81, 10.19, 19.75], [-2.4, 10.19, 22.15], [-4.81, 11.89, 22.15], [-2.4, 6.8, 22.15], [-4.81, 6.8, 24.55], [-2.4, 8.5, 24.55], [-4.81, 10.19, 24.55], [-2.39, 10.07, 27.13], [-4.74, 11.95, 26.99], [-2.45, 6.75, 26.97], [-4.94, 6.65, 29.68], [-2.51, 8.8, 30.36], [-4.88, 10.15, 29.21], [2.4, 3.41, 7.68], [-4.8, 11.91, 7.87], [-7.21, 6.82, 7.6], [-4.81, 13.58, 10.06], [-7.21, 8.51, 10.09], [-4.81, 10.16, 10.11], [2.4, 3.4, 12.54], [0.0, 5.1, 12.54], [-7.21, 6.8, 12.54], [0.0, 0.0, 14.94], [-7.21, 8.5, 14.94], [-0.0, 3.4, 14.94], [2.4, 3.4, 17.34], [0.0, 5.1, 17.34], [-7.21, 6.8, 17.34], [0.0, 0.0, 19.75], [-7.21, 8.5, 19.75], [-0.0, 3.4, 19.75], [2.4, 3.4, 22.15], [0.0, 5.1, 22.15], [-7.21, 6.8, 22.15], [0.0, 0.0, 24.55], [-7.21, 8.5, 24.55], [-0.0, 3.4, 24.55], [2.42, 3.44, 26.93], [-0.03, 5.08, 26.94], [-7.21, 6.8, 27.02], [-4.67, 13.44, 29.69], [-7.29, 8.56, 29.28], [0.01, 3.33, 29.34], [-2.4, 3.41, 7.68], [0.0, 5.11, 7.87], [2.4, 6.82, 7.6], [-0.0, 6.79, 10.06], [-2.4, 1.71, 10.09], [-0.0, 3.36, 10.11], [-2.4, 3.4, 12.54], [-4.81, 5.1, 12.54], [2.4, 6.8, 12.54], [-0.0, 6.8, 14.94], [2.4, 8.5, 14.94], [-4.81, 3.4, 14.94], [-2.4, 3.4, 17.34], [-4.81, 5.1, 17.34], [2.4, 6.8, 17.34], [-0.0, 6.8, 19.75], [2.4, 8.5, 19.75], [-4.81, 3.4, 19.75], [-2.4, 3.4, 22.15], [-4.81, 5.1, 22.15], [2.4, 6.8, 22.15], [-0.0, 6.8, 24.55], [-2.4, 1.7, 24.55], [-4.81, 3.4, 24.55], [-2.44, 3.39, 27.0], [-4.86, 5.11, 27.01], [2.48, 6.8, 27.02], [-0.03, 6.77, 29.31], [2.55, 8.35, 29.42], [0.01, 10.14, 29.39], [-0.14, 4.93, 52.88], [0.04, 7.32, 52.1], [-2.23, 4.06, 52.09], [2.33, 8.42, 52.61], [3.34, 5.05, 50.49], [-1.5, 11.03, 50.6], [3.39, 7.58, 50.48], [-1.45, 8.46, 50.41], [2.16, 8.42, 48.42], [-2.64, 4.2, 48.35], [-0.23, 7.62, 48.37], [-0.21, 5.09, 48.39], [-1.44, 8.49, 46.35], [3.35, 7.61, 46.31], [-1.45, 11.01, 46.31], [3.33, 5.04, 46.28], [-0.27, 5.04, 44.27], [-0.25, 7.61, 44.24], [-2.65, 4.22, 44.24], [2.17, 8.49, 44.21], [3.37, 5.1, 42.2], [0.95, 4.22, 42.16], [3.35, 7.62, 42.16], [-1.47, 8.44, 42.13], [2.13, 8.44, 40.12], [-2.66, 4.22, 40.09], [-0.25, 7.62, 40.09], [-0.24, 5.1, 40.06], [-1.44, 8.49, 38.05], [3.35, 7.61, 38.01], [-1.45, 11.01, 38.01], [3.33, 5.04, 37.98], [-0.22, 5.04, 35.92], [-0.05, 7.57, 36.11], [-2.62, 4.19, 35.95], [2.32, 8.46, 35.84], [3.4, 5.05, 33.78], [0.87, 4.3, 33.67], [3.4, 7.59, 33.69], [-1.41, 8.68, 34.28], [1.91, 8.26, 31.7], [-2.81, 4.05, 31.84], [-0.71, 7.8, 32.1], [-0.46, 5.02, 31.58], [-2.54, 11.73, 52.88], [-7.16, 7.32, 52.1], [-4.64, 10.85, 52.09], [-4.88, 8.42, 52.61], [-3.87, 5.05, 50.49], [0.9, 4.24, 50.6], [-3.82, 7.58, 50.48], [0.95, 1.67, 50.41], [-5.04, 8.42, 48.42], [-5.04, 10.99, 48.35], [-7.44, 7.62, 48.37], [-2.62, 11.88, 48.39], [0.97, 1.7, 46.35], [-3.85, 7.61, 46.31], [0.95, 4.22, 46.31], [-3.87, 5.04, 46.28], [-2.67, 11.84, 44.27], [-7.46, 7.61, 44.24], [-5.06, 11.01, 44.24], [-5.04, 8.49, 44.21], [-3.84, 5.1, 42.2], [-1.45, 11.01, 42.16], [-3.85, 7.62, 42.16], [0.93, 1.65, 42.13], [-5.08, 8.44, 40.12], [-5.06, 11.01, 40.09], [-7.46, 7.62, 40.09], [-2.64, 11.89, 40.06], [0.97, 1.7, 38.05], [-3.85, 7.61, 38.01], [0.95, 4.22, 38.01], [-3.87, 5.04, 37.98], [-2.72, 11.87, 35.96], [-7.55, 7.63, 35.92], [-5.09, 11.02, 35.93], [-5.15, 8.5, 36.0], [-3.83, 5.11, 33.95], [-1.53, 11.26, 33.75], [-3.68, 7.61, 34.19], [0.97, 1.74, 33.78], [-4.36, 8.44, 31.96], [-4.49, 11.01, 32.1], [-7.07, 8.0, 31.86], [-7.13, 5.49, 31.47]], "relaxed_positions_A": [[-2.4, 10.21, 7.68], [-4.8, 5.11, 7.87], [-2.4, 6.82, 7.6], [-4.81, 6.79, 10.06], [-2.4, 8.51, 10.09], [-0.0, 10.16, 10.11], [-2.4, 10.19, 12.54], [-4.81, 11.89, 12.54], [-2.4, 6.8, 12.54], [-4.81, 6.8, 14.94], [-2.4, 8.5, 14.94], [-4.81, 10.19, 14.94], [-2.4, 10.19, 17.34], [-4.81, 11.89, 17.34], [-2.4, 6.8, 17.34], [-4.81, 6.8, 19.75], [-2.4, 8.5, 19.75], [-4.81, 10.19, 19.75], [-2.4, 10.19, 22.15], [-4.81, 11.89, 22.15], [-2.4, 6.8, 22.15], [-4.81, 6.8, 24.55], [-2.4, 8.5, 24.55], [-4.81, 10.19, 24.55], [-2.39, 10.1, 27.06], [-4.75, 11.94, 26.95], [-2.47, 6.77, 26.98], [-5.02, 6.69, 29.58], [-2.43, 8.91, 30.35], [-4.87, 10.15, 29.17], [2.4, 3.41, 7.68], [-4.8, 11.91, 7.87], [-7.21, 6.82, 7.6], [-4.81, 13.58, 10.06], [-7.21, 8.51, 10.09], [-4.81, 10.16, 10.11], [2.4, 3.4, 12.54], [0.0, 5.1, 12.54], [-7.21, 6.8, 12.54], [0.0, 0.0, 14.94], [-7.21, 8.5, 14.94], [0.0, 3.4, 14.94], [2.4, 3.4, 17.34], [0.0, 5.1, 17.34], [-7.21, 6.8, 17.34], [0.0, 0.0, 19.75], [-7.21, 8.5, 19.75], [0.0, 3.4, 19.75], [2.4, 3.4, 22.15], [0.0, 5.1, 22.15], [-7.21, 6.8, 22.15], [0.0, 0.0, 24.55], [-7.21, 8.5, 24.55], [0.0, 3.4, 24.55], [2.41, 3.47, 26.86], [-0.02, 5.07, 26.94], [-7.22, 6.82, 26.96], [-4.68, 13.44, 29.53], [-7.3, 8.58, 29.23], [-0.0, 3.35, 29.26], [-2.4, 3.41, 7.68], [0.0, 5.11, 7.87], [2.4, 6.82, 7.6], [-0.0, 6.79, 10.06], [-2.4, 1.71, 10.09], [-0.0, 3.36, 10.11], [-2.4, 3.4, 12.54], [-4.81, 5.1, 12.54], [2.4, 6.8, 12.54], [0.0, 6.8, 14.94], [2.4, 8.5, 14.94], [-4.81, 3.4, 14.94], [-2.4, 3.4, 17.34], [-4.81, 5.1, 17.34], [2.4, 6.8, 17.34], [0.0, 6.8, 19.75], [2.4, 8.5, 19.75], [-4.81, 3.4, 19.75], [-2.4, 3.4, 22.15], [-4.81, 5.1, 22.15], [2.4, 6.8, 22.15], [0.0, 6.8, 24.55], [-2.4, 1.7, 24.55], [-4.81, 3.4, 24.55], [-2.45, 3.4, 26.94], [-4.88, 5.1, 26.96], [2.47, 6.81, 26.97], [-0.03, 6.89, 29.2], [2.57, 8.38, 29.35], [0.03, 10.2, 29.36], [-0.11, 4.89, 52.87], [0.08, 7.28, 52.09], [-2.2, 4.01, 52.07], [2.37, 8.37, 52.59], [3.37, 5.0, 50.47], [-1.47, 10.99, 50.58], [3.43, 7.53, 50.46], [-1.42, 8.42, 50.39], [2.2, 8.38, 48.4], [-2.61, 4.15, 48.34], [-0.2, 7.57, 48.35], [-0.18, 5.04, 48.37], [-1.4, 8.45, 46.33], [3.39, 7.57, 46.29], [-1.42, 10.97, 46.29], [3.37, 5.0, 46.26], [-0.24, 5.0, 44.25], [-0.22, 7.57, 44.22], [-2.62, 4.17, 44.22], [2.2, 8.45, 44.19], [3.4, 5.05, 42.18], [0.98, 4.17, 42.14], [3.39, 7.57, 42.14], [-1.44, 8.4, 42.11], [2.16, 8.4, 40.1], [-2.62, 4.17, 40.07], [-0.22, 7.57, 40.07], [-0.2, 5.05, 40.04], [-1.4, 8.45, 38.03], [3.39, 7.57, 37.99], [-1.42, 10.97, 37.99], [3.37, 5.0, 37.96], [-0.2, 4.99, 35.91], [-0.0, 7.52, 36.11], [-2.59, 4.14, 35.93], [2.35, 8.42, 35.82], [3.41, 5.0, 33.77], [0.85, 4.31, 33.6], [3.41, 7.55, 33.67], [-1.36, 8.6, 34.26], [1.96, 8.27, 31.66], [-2.75, 4.05, 31.83], [-0.64, 7.83, 32.04], [-0.44, 5.11, 31.48], [-2.51, 11.68, 52.87], [-7.13, 7.28, 52.09], [-4.6, 10.81, 52.07], [-4.84, 8.37, 52.59], [-3.83, 5.0, 50.47], [0.93, 4.19, 50.58], [-3.78, 7.53, 50.46], [0.98, 1.62, 50.39], [-5.01, 8.38, 48.4], [-5.01, 10.95, 48.34], [-7.41, 7.57, 48.35], [-2.59, 11.84, 48.37], [1.0, 1.65, 46.33], [-3.82, 7.57, 46.29], [0.98, 4.17, 46.29], [-3.84, 5.0, 46.26], [-2.64, 11.79, 44.25], [-7.43, 7.57, 44.22], [-5.02, 10.97, 44.22], [-5.01, 8.45, 44.19], [-3.81, 5.05, 42.18], [-1.42, 10.97, 42.14], [-3.82, 7.57, 42.14], [0.96, 1.6, 42.11], [-5.04, 8.4, 40.1], [-5.03, 10.97, 40.07], [-7.43, 7.57, 40.07], [-2.61, 11.85, 40.04], [1.0, 1.65, 38.03], [-3.82, 7.57, 37.99], [0.98, 4.17, 37.99], [-3.84, 5.0, 37.96], [-2.69, 11.83, 35.95], [-7.52, 7.6, 35.88], [-5.07, 10.97, 35.9], [-5.09, 8.44, 35.94], [-3.83, 5.05, 33.94], [-1.54, 11.19, 33.72], [-3.63, 7.56, 34.1], [0.97, 1.75, 33.77], [-4.3, 8.37, 31.86], [-4.51, 10.97, 32.05], [-7.16, 7.95, 31.77], [-7.11, 5.43, 31.46]], "largest_force_eV_per_A": 0.023}, "run_times": ["structure search with the learned potential PET-MAD and D3 (178 atoms): 355 s on 16 vCPUs (AMD EPYC).", "r²SCAN+rVV10 potentials and edges of a bulk crystal in our DFT code, 2 runs (3 to 8 atoms): 4 to 12 s each on 16 vCPUs (AMD EPYC).", "HSE06 band edges of a bulk crystal in our DFT code (3 atoms): 20 s on 16 vCPUs (AMD EPYC).", "HSE06 band edges of a bulk crystal in our DFT code (8 atoms): 9 s on 16 vCPUs (AMD EPYC).", "r²SCAN+rVV10 relaxation of a slab in our DFT code, 3 runs (88 to 178 atoms): 120 to 789 s each on 16 vCPUs (AMD EPYC, Intel Xeon).", "r²SCAN+rVV10 single point of a slab in our DFT code (178 atoms): 183 s on 60 vCPUs (AMD EPYC).", "r²SCAN+rVV10 single point of a slab in our DFT code, 2 runs (88 to 90 atoms): 77 to 95 s each on 16 vCPUs (AMD EPYC, Intel Xeon)."]}